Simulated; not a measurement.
{"material": "Fd-3m C(110) on R-3m Ge₄As₂Te₇(0001)", "family": "junctions of semiconductors and insulators", "design": {"substrate": "Ge4As2Te7", "film": "C", "fit": 1}, "method": "One abrupt interface between two stoichiometric slabs in vacuum, at 0 K, with the film strained to the substrate. Indices are on the axes of each space group's standard setting. Each crystal was relaxed beforehand in r²SCAN+rVV10 in VASP. The learned potential PET-MAD ranked its faces and endings, and with D3 chose the arrangement, and but for magnetic metals and some other magnets set the film's thinning and inner displacements and each slab's far face, which DFT holds as they are. r²SCAN+rVV10 in our DFT code (PAW, 480 eV, dipole correction) relaxed up to 6 Å on each side of the interface, and the same atoms of each slab alone, for up to three pairs of endings. The values are those of the pair with the highest work of separation less the cost of its two cuts, which is the potential's less what the bare slabs gain in DFT. Band edges are those of the unstrained bulk crystals in HSE06, plus any spin–orbit shift, lined up by the atoms' potentials in each slab's middle, and followed to the interface along any field there. The spin–orbit shifts of Ge₄As₂Te₇ are HSE06's own, on that build. They're how far the whole zone's edges move, against the mean potential, when the coupling is turned on.", "check_against_measurements": {"summary": "The valence offsets were compared with published measurements on 103 pairs, whatever face was measured, and the conduction offsets on 40, many of them derived from measured gaps. They were 0.91 and 0.93 eV off (root mean square). Half of the valence offsets were within 0.38 eV, but 19 missed by over 1 eV, and the worst by 3.9 eV. Sorted afterwards, those with a face that is said to be made neutral by a partly filled plane, or with a warning of a field, did no better than predicting no change, and those with a gap of over 6 eV were about 1.2 eV off. The work and the dipole are unchecked. About a fifth of the library was added after this comparison: most of its magnets, ordered alloys and semimetals, every crystal of over 24 atoms, and those with Pr, Nd or a noble gas.", "properties": {"valence offset": {"bar": "missed, with a mean error in a change of 0.92 eV, against a bar of 0.35 and 1.76 for predicting no change", "least_change_taken_as_resolved": "0.95 eV"}, "conduction offset": {"bar": "missed, with a mean error in a change of 0.70 eV, against a bar of 0.35 and 1.42 for predicting no change", "least_change_taken_as_resolved": "0.95 eV"}}}, "known_limit": "Our DFT code often warns that a k-mesh, which is shifted off Γ, lacks the crystal's symmetry. For 107 bulk crystals with that warning, the HSE06 gaps were within 0.1 eV of VASP's. Its effect on the slabs is untested.", "warnings": ["Nothing tests how far the two crystals would react in time, or whether this interface could be grown. Other faces, endings or oxygen contents can give very different values."], "caution": "Some of these results are doubtful; see the notes after them.", "substrate": {"formula": "Ge4As2Te7", "space_group": "R-3m", "lattice_lengths_A": [4.142, 4.142, 70.963], "face": "(0001)", "cells_in_the_ending": 1, "outer_planes_before_relaxing": "Te, As at 1.5 Å", "on_the_relaxed_bare_face": "each element's outermost atom lies at a depth of 0.0 Å for Te, 1.5 Å for As and 5.0 Å for Ge", "hse06_gap_eV": 0.12, "r2scan_rvv10_gap_without_spin_orbit_coupling_eV": 0.11, "spin_orbit_coupling_included": true, "bare_ionisation_energy_eV": null, "bare_electron_affinity_eV": null}, "film": {"formula": "C", "space_group": "Fd-3m", "lattice_lengths_A": [3.559, 3.559, 3.559], "face": "(110)", "cells_in_the_ending": 1, "outer_planes_before_relaxing": "C₂, C₂ at 1.3 Å, C₂ at 2.5 Å", "note": "The lattice lengths are the unstrained crystal's, and the bare levels the strained film's.", "hse06_gap_eV": 5.3, "r2scan_rvv10_gap_without_spin_orbit_coupling_eV": 4.34, "spin_orbit_coupling_included": false, "bare_ionisation_energy_eV": null, "bare_electron_affinity_eV": null}, "fit": "8 cells of C(110) on 5 of Ge₄As₂Te₇(0001), with [001] along [10-10], in 74.3 Å² and 257 atoms; the film is strained by +2.9% and +0.8% in the plane and −0.1% along its normal", "values": {"valence_offset_eV": -1.66, "conduction_offset_eV": 3.52, "work_of_separation_J_per_m2": null, "shortest_distance_across_A": 2.11, "interface_dipole_eV": null, "alignment": "straddling (type I), with the lower conduction edge in Ge₄As₂Te₇ and the higher valence edge in Ge₄As₂Te₇"}, "standard_errors": {}, "definitions": {"valence_offset_eV": "The film's valence edge less the substrate's.", "conduction_offset_eV": "The film's conduction edge less the substrate's.", "work_of_separation_J_per_m2": "The energy to part the interface into two relaxed slabs, with the film still strained.", "shortest_distance_across_A": "The shortest distance between an atom of the substrate and one of the film.", "interface_dipole_eV": "How far joining raises the film's levels against the substrate's, from where a common vacuum level puts them."}, "search": ["Ge₄As₂Te₇ ends, before relaxing and in one cell of its face, in Te, As at 1.5 Å", "C ends, before relaxing and in one cell of its face, in C₂, C₂ at 1.3 Å, C₂ at 2.5 Å", "the far face of C, away from the interface, is capped with hydrogen, which the count of atoms includes"], "other_endings": [], "bonding": "shortest distance across 2.11 Å (C–As, the film's atom first); contacts within 1.17 times their covalent radii and 0.7 Å of both atoms' shortest: C–As 1.3 per nm² at 2.11 Å, C–Te 13.5 per nm² at 2.27–2.50 Å", "structure": {"cell_A": [[0.0, 7.175, 0.0], [-10.356, -3.587, 0.0], [0.0, 0.0, 50.4]], "symbols": "Te As Te Ge Te Ge Te Ge Te Ge Te As Te Te As Te Ge Te Ge Te Ge Te Ge Te As Te Te As Te Ge Te Ge Te Ge Te Ge Te As Te Te As Te Ge Te Ge Te Ge Te Ge Te As Te Te As Te Ge Te Ge Te Ge Te Ge Te As Te C C C C C C C C C C C C C C C C C C C C C C H H C C C C C C C C C C C C C C C C C C C C C C H H C C C C C C C C C C C C C C C C C C C C C C H H C C C C C C C C C C C C C C C C C C C C C C H H C C C C C C C C C C C C C C C C C C C C C C H H C C C C C C C C C C C C C C C C C C C C C C H H C C C C C C C C C C C C C C C C C C C C C C H H C C C C C C C C C C C C C C C C C C C C C C H H", "substrate_atoms": 65, "positions_from_the_learned_potential_A": [[-4.14, 0.0, 7.27], [-8.28, 2.39, 8.81], [-6.21, 1.2, 10.64], [-8.28, 0.0, 12.31], [-8.28, 2.39, 14.1], [-6.21, 1.2, 15.82], [-8.28, -0.0, 17.58], [-8.28, 2.39, 19.34], [-6.21, 1.2, 21.05], [-6.21, 3.59, 22.85], [-8.28, 2.35, 24.46], [-6.32, 1.32, 26.22], [-0.02, 0.01, 28.03], [-10.35, -3.59, 7.27], [-4.14, 2.39, 8.81], [-2.07, 1.2, 10.64], [-4.14, 0.0, 12.31], [-4.14, 2.39, 14.1], [-2.07, 1.2, 15.82], [-4.14, -0.0, 17.58], [-4.14, 2.39, 19.34], [-2.07, 1.2, 21.05], [-2.07, 3.59, 22.85], [-4.13, 2.41, 24.42], [-1.98, 1.19, 26.27], [-6.16, 3.64, 27.94], [-2.07, 3.59, 7.27], [-6.21, -1.2, 8.81], [-4.14, 4.78, 10.64], [-6.21, 3.59, 12.31], [-6.21, -1.2, 14.1], [-4.14, 4.78, 15.82], [-6.21, 3.59, 17.58], [-6.21, -1.2, 19.34], [-4.14, 4.78, 21.05], [-4.14, -0.0, 22.85], [-6.23, -1.18, 24.42], [-4.06, 4.97, 26.23], [-7.93, -0.13, 28.06], [-6.21, 3.59, 7.27], [-10.35, -1.2, 8.81], [-8.28, -2.39, 10.64], [-10.36, -3.59, 12.31], [-10.36, -1.2, 14.1], [-8.28, -2.39, 15.82], [0.0, 0.0, 17.58], [-10.36, -1.2, 19.34], [-8.28, -2.39, 21.05], [-8.28, -0.0, 22.85], [-0.01, 2.29, 24.6], [-8.35, -2.45, 26.35], [-2.49, 3.46, 28.07], [-8.28, 0.0, 7.27], [-2.07, 5.98, 8.81], [-10.35, 1.2, 10.64], [-2.07, 3.59, 12.31], [-2.07, 5.98, 14.1], [0.0, 4.78, 15.82], [-2.07, 3.59, 17.58], [-2.07, 5.98, 19.34], [-0.0, 4.78, 21.05], [-0.0, 7.17, 22.85], [-2.08, 5.96, 24.47], [-0.04, 4.47, 27.62], [-4.2, 0.07, 27.96], [-1.35, 2.28, 42.21], [-0.05, 1.43, 42.21], [-0.05, 0.51, 40.99], [-1.35, -0.38, 40.99], [-1.35, 2.3, 39.74], [-0.05, 1.41, 39.74], [-0.05, 0.51, 38.48], [-1.35, -0.39, 38.48], [-1.35, 2.3, 37.23], [-0.05, 1.41, 37.23], [-0.05, 0.51, 35.97], [-1.35, -0.39, 35.97], [-1.35, 2.3, 34.71], [-0.05, 1.41, 34.71], [-0.05, 0.51, 33.46], [-1.35, -0.39, 33.46], [-1.35, 2.3, 32.2], [-0.05, 1.42, 32.19], [-0.05, 0.51, 30.94], [-1.33, -0.39, 30.93], [-1.4, 2.23, 29.72], [-0.05, 1.47, 29.68], [-1.34, 2.88, 43.13], [-0.05, 0.83, 43.13], [-1.35, 5.87, 42.21], [-0.05, 5.02, 42.21], [-0.05, 4.09, 40.99], [-1.35, 3.2, 40.99], [-1.35, 5.89, 39.74], [-0.05, 4.99, 39.74], [-0.05, 4.1, 38.48], [-1.35, 3.2, 38.48], [-1.35, 5.89, 37.23], [-0.05, 4.99, 37.23], [-0.05, 4.1, 35.97], [-1.35, 3.2, 35.97], [-1.35, 5.89, 34.71], [-0.05, 4.99, 34.71], [-0.05, 4.1, 33.46], [-1.35, 3.2, 33.46], [-1.34, 5.89, 32.2], [-0.05, 4.99, 32.19], [-0.05, 4.07, 30.91], [-1.35, 3.21, 30.93], [-1.32, 5.88, 29.71], [-0.05, 5.01, 29.67], [-1.34, 6.46, 43.13], [-0.05, 4.42, 43.13], [-3.94, 2.28, 42.21], [-2.64, 1.43, 42.21], [-2.64, 0.51, 40.99], [-3.94, -0.38, 40.99], [-3.94, 2.3, 39.74], [-2.64, 1.41, 39.74], [-2.64, 0.51, 38.48], [-3.94, -0.39, 38.48], [-3.94, 2.3, 37.23], [-2.64, 1.41, 37.23], [-2.64, 0.51, 35.97], [-3.94, -0.39, 35.97], [-3.94, 2.3, 34.71], [-2.64, 1.41, 34.71], [-2.64, 0.51, 33.46], [-3.94, -0.39, 33.46], [-3.93, 2.3, 32.21], [-2.64, 1.4, 32.21], [-2.64, 0.45, 30.94], [-3.94, -0.41, 30.94], [-3.88, 2.25, 29.78], [-2.65, 1.43, 29.84], [-3.93, 2.88, 43.13], [-2.64, 0.83, 43.13], [-3.94, -1.31, 42.21], [-2.64, 5.02, 42.21], [-2.64, 4.09, 40.99], [-3.94, 3.2, 40.99], [-3.94, -1.28, 39.74], [-2.64, 4.99, 39.74], [-2.64, 4.1, 38.48], [-3.94, 3.2, 38.48], [-3.94, -1.28, 37.23], [-2.64, 4.99, 37.23], [-2.64, 4.1, 35.97], [-3.94, 3.2, 35.97], [-3.94, -1.28, 34.71], [-2.64, 4.99, 34.71], [-2.64, 4.1, 33.46], [-3.94, 3.2, 33.46], [-3.94, -1.3, 32.19], [-2.64, 5.0, 32.2], [-2.64, 4.12, 30.94], [-3.93, 3.23, 30.94], [-3.98, -1.34, 29.67], [-2.62, 5.05, 29.68], [-3.93, -0.71, 43.13], [-2.64, 4.42, 43.13], [-6.52, 2.28, 42.21], [-5.23, 1.43, 42.21], [-5.23, 0.51, 40.99], [-6.53, -0.38, 40.99], [-6.52, 2.3, 39.74], [-5.23, 1.41, 39.74], [-5.23, 0.51, 38.48], [-6.52, -0.39, 38.48], [-6.52, 2.3, 37.23], [-5.23, 1.41, 37.23], [-5.23, 0.51, 35.97], [-6.52, -0.39, 35.97], [-6.52, 2.3, 34.71], [-5.23, 1.41, 34.71], [-5.23, 0.51, 33.46], [-6.52, -0.39, 33.46], [-6.52, 2.29, 32.2], [-5.23, 1.39, 32.21], [-5.22, 0.49, 30.94], [-6.54, -0.35, 30.94], [-6.47, 2.25, 29.68], [-5.16, 1.44, 29.73], [-6.52, 2.88, 43.13], [-5.23, 0.83, 43.13], [-6.52, -1.31, 42.21], [-5.23, 5.02, 42.21], [-5.23, 4.09, 40.99], [-6.53, 3.2, 40.99], [-6.52, -1.28, 39.74], [-5.23, 4.99, 39.74], [-5.23, 4.1, 38.48], [-6.52, 3.2, 38.48], [-6.52, -1.28, 37.23], [-5.23, 4.99, 37.23], [-5.23, 4.1, 35.97], [-6.52, 3.2, 35.97], [-6.52, -1.28, 34.71], [-5.23, 4.99, 34.71], [-5.23, 4.1, 33.46], [-6.52, 3.2, 33.46], [-6.52, -1.29, 32.21], [-5.23, 4.99, 32.2], [-5.24, 4.08, 30.93], [-6.51, 3.17, 30.94], [-6.59, -1.33, 29.77], [-5.31, 5.03, 29.72], [-6.52, -0.71, 43.13], [-5.23, 4.42, 43.13], [-9.11, 2.28, 42.21], [-7.82, 1.43, 42.21], [-7.82, 0.51, 40.99], [-9.11, -0.38, 40.99], [-9.11, 2.3, 39.74], [-7.82, 1.41, 39.74], [-7.82, 0.51, 38.48], [-9.11, -0.39, 38.48], [-9.11, 2.3, 37.23], [-7.82, 1.41, 37.23], [-7.82, 0.51, 35.97], [-9.11, -0.39, 35.97], [-9.11, 2.3, 34.71], [-7.82, 1.41, 34.71], [-7.82, 0.51, 33.46], [-9.11, -0.39, 33.46], [-9.11, 2.3, 32.2], [-7.82, 1.41, 32.2], [-7.82, 0.53, 30.95], [-9.11, -0.38, 30.93], [-9.14, 2.29, 29.7], [-7.83, 1.46, 29.68], [-9.11, 2.88, 43.13], [-7.82, 0.83, 43.13], [-9.11, -1.31, 42.21], [-7.82, -2.16, 42.21], [-7.82, 4.09, 40.99], [-9.11, 3.2, 40.99], [-9.11, -1.28, 39.74], [-7.82, -2.18, 39.74], [-7.82, 4.1, 38.48], [-9.11, 3.2, 38.48], [-9.11, -1.28, 37.23], [-7.82, -2.18, 37.23], [-7.82, 4.1, 35.97], [-9.11, 3.2, 35.97], [-9.11, -1.28, 34.71], [-7.82, -2.18, 34.71], [-7.82, 4.1, 33.46], [-9.11, 3.2, 33.46], [-9.11, -1.28, 32.2], [-7.82, -2.18, 32.22], [-7.81, 4.04, 30.94], [-9.12, 3.2, 30.93], [-9.05, -1.35, 29.73], [-7.81, -2.15, 29.84], [-9.11, -0.71, 43.13], [-7.82, 4.42, 43.13]], "relaxed_positions_A": [[-4.14, 0.0, 7.27], [-8.28, 2.39, 8.81], [-6.21, 1.2, 10.64], [-8.28, 0.0, 12.31], [-8.28, 2.39, 14.1], [-6.21, 1.2, 15.82], [-8.28, 0.0, 17.58], [-8.28, 2.39, 19.34], [-6.21, 1.2, 21.05], [-6.21, 3.59, 22.85], [-8.34, 2.35, 24.45], [-6.2, 1.25, 26.31], [-0.02, -0.06, 28.02], [-10.35, -3.59, 7.27], [-4.14, 2.39, 8.81], [-2.07, 1.2, 10.64], [-4.14, 0.0, 12.31], [-4.14, 2.39, 14.1], [-2.07, 1.2, 15.82], [-4.14, 0.0, 17.58], [-4.14, 2.39, 19.34], [-2.07, 1.2, 21.05], [-2.07, 3.59, 22.85], [-4.09, 2.44, 24.43], [-1.94, 1.04, 26.14], [-6.15, 3.61, 27.95], [-2.07, 3.59, 7.27], [-6.21, -1.2, 8.81], [-4.14, 4.78, 10.64], [-6.21, 3.59, 12.31], [-6.21, -1.2, 14.1], [-4.14, 4.78, 15.82], [-6.21, 3.59, 17.58], [-6.21, -1.2, 19.34], [-4.14, 4.78, 21.05], [-4.14, 0.0, 22.85], [-6.29, -1.12, 24.45], [-4.17, 4.95, 26.34], [-7.89, -0.16, 28.07], [-6.21, 3.59, 7.27], [-10.35, -1.2, 8.81], [-8.28, -2.39, 10.64], [-10.36, -3.59, 12.31], [-10.36, -1.2, 14.1], [-8.28, -2.39, 15.82], [0.0, 0.0, 17.58], [-10.36, -1.2, 19.34], [-8.28, -2.39, 21.05], [-8.28, 0.0, 22.85], [0.0, 2.33, 24.61], [-8.34, -2.6, 26.34], [-2.56, 3.45, 28.06], [-8.28, 0.0, 7.27], [-2.07, 5.98, 8.81], [-10.35, 1.2, 10.64], [-2.07, 3.59, 12.31], [-2.07, 5.98, 14.1], [0.0, 4.78, 15.82], [-2.07, 3.59, 17.58], [-2.07, 5.98, 19.34], [0.0, 4.78, 21.05], [0.0, 7.17, 22.85], [-2.0, 5.97, 24.5], [-0.05, 4.39, 27.68], [-4.22, 0.04, 27.97], [-1.36, 2.21, 42.26], [-0.07, 1.36, 42.26], [-0.07, 0.44, 41.04], [-1.36, -0.45, 41.04], [-1.36, 2.23, 39.78], [-0.07, 1.34, 39.78], [-0.07, 0.44, 38.53], [-1.36, -0.46, 38.53], [-1.36, 2.23, 37.27], [-0.07, 1.34, 37.27], [-0.07, 0.44, 36.02], [-1.36, -0.46, 36.02], [-1.36, 2.23, 34.76], [-0.07, 1.34, 34.76], [-0.07, 0.44, 33.5], [-1.36, -0.46, 33.5], [-1.36, 2.23, 32.24], [-0.07, 1.34, 32.24], [-0.07, 0.44, 30.98], [-1.36, -0.47, 30.98], [-1.41, 2.15, 29.78], [-0.06, 1.4, 29.76], [-1.36, 2.81, 43.18], [-0.07, 0.76, 43.18], [-1.36, 5.8, 42.26], [-0.07, 4.95, 42.26], [-0.07, 4.02, 41.04], [-1.36, 3.13, 41.04], [-1.36, 5.82, 39.78], [-0.07, 4.92, 39.78], [-0.07, 4.03, 38.53], [-1.36, 3.13, 38.53], [-1.36, 5.82, 37.27], [-0.07, 4.92, 37.27], [-0.07, 4.03, 36.02], [-1.36, 3.13, 36.02], [-1.36, 5.82, 34.76], [-0.07, 4.92, 34.76], [-0.07, 4.03, 33.5], [-1.36, 3.13, 33.5], [-1.35, 5.82, 32.25], [-0.07, 4.92, 32.24], [-0.07, 4.01, 30.95], [-1.37, 3.15, 30.97], [-1.34, 5.8, 29.75], [-0.07, 4.95, 29.72], [-1.36, 6.4, 43.18], [-0.07, 4.35, 43.18], [-3.95, 2.21, 42.26], [-2.66, 1.36, 42.26], [-2.66, 0.44, 41.04], [-3.95, -0.45, 41.04], [-3.95, 2.23, 39.78], [-2.66, 1.34, 39.78], [-2.66, 0.44, 38.53], [-3.95, -0.46, 38.53], [-3.95, 2.23, 37.27], [-2.66, 1.34, 37.27], [-2.66, 0.44, 36.02], [-3.95, -0.46, 36.02], [-3.95, 2.23, 34.76], [-2.66, 1.34, 34.76], [-2.66, 0.44, 33.5], [-3.95, -0.46, 33.5], [-3.95, 2.24, 32.25], [-2.66, 1.34, 32.26], [-2.66, 0.39, 30.99], [-3.96, -0.48, 30.98], [-3.9, 2.19, 29.84], [-2.66, 1.38, 29.89], [-3.95, 2.81, 43.18], [-2.66, 0.76, 43.18], [-3.95, -1.38, 42.26], [-2.66, 4.95, 42.26], [-2.66, 4.02, 41.04], [-3.95, 3.13, 41.04], [-3.95, -1.35, 39.78], [-2.66, 4.92, 39.78], [-2.66, 4.03, 38.53], [-3.95, 3.13, 38.53], [-3.95, -1.35, 37.27], [-2.66, 4.92, 37.27], [-2.66, 4.03, 36.02], [-3.95, 3.13, 36.02], [-3.95, -1.35, 34.76], [-2.66, 4.92, 34.76], [-2.66, 4.03, 33.5], [-3.95, 3.13, 33.5], [-3.96, -1.36, 32.25], [-2.65, 4.93, 32.25], [-2.65, 4.05, 30.98], [-3.94, 3.17, 30.99], [-4.0, -1.41, 29.73], [-2.65, 4.99, 29.73], [-3.95, -0.78, 43.18], [-2.66, 4.35, 43.18], [-6.54, 2.21, 42.26], [-5.24, 1.36, 42.26], [-5.24, 0.44, 41.04], [-6.54, -0.45, 41.04], [-6.54, 2.23, 39.78], [-5.24, 1.34, 39.78], [-5.24, 0.44, 38.53], [-6.54, -0.46, 38.53], [-6.54, 2.23, 37.27], [-5.24, 1.34, 37.27], [-5.24, 0.44, 36.02], [-6.54, -0.46, 36.02], [-6.54, 2.23, 34.76], [-5.24, 1.34, 34.76], [-5.24, 0.44, 33.5], [-6.54, -0.46, 33.5], [-6.53, 2.22, 32.25], [-5.24, 1.33, 32.25], [-5.23, 0.43, 30.98], [-6.55, -0.42, 30.99], [-6.49, 2.18, 29.74], [-5.18, 1.38, 29.78], [-6.54, 2.81, 43.18], [-5.24, 0.76, 43.18], [-6.54, -1.38, 42.26], [-5.24, 4.95, 42.26], [-5.24, 4.02, 41.04], [-6.54, 3.13, 41.04], [-6.54, -1.35, 39.78], [-5.24, 4.92, 39.78], [-5.24, 4.03, 38.53], [-6.54, 3.13, 38.53], [-6.54, -1.35, 37.27], [-5.24, 4.92, 37.27], [-5.24, 4.03, 36.02], [-6.54, 3.13, 36.02], [-6.54, -1.35, 34.76], [-5.24, 4.92, 34.76], [-5.24, 4.03, 33.5], [-6.54, 3.13, 33.5], [-6.54, -1.35, 32.25], [-5.25, 4.92, 32.25], [-5.26, 4.02, 30.98], [-6.53, 3.11, 30.98], [-6.6, -1.4, 29.82], [-5.31, 4.96, 29.77], [-6.54, -0.78, 43.18], [-5.24, 4.35, 43.18], [-9.13, 2.21, 42.26], [-7.83, 1.36, 42.26], [-7.83, 0.44, 41.04], [-9.13, -0.45, 41.04], [-9.13, 2.23, 39.78], [-7.83, 1.34, 39.78], [-7.83, 0.44, 38.53], [-9.13, -0.46, 38.53], [-9.13, 2.23, 37.27], [-7.83, 1.34, 37.27], [-7.83, 0.44, 36.02], [-9.13, -0.46, 36.02], [-9.13, 2.23, 34.76], [-7.83, 1.34, 34.76], [-7.83, 0.44, 33.5], [-9.13, -0.46, 33.5], [-9.13, 2.23, 32.25], [-7.84, 1.35, 32.25], [-7.84, 0.46, 30.98], [-9.12, -0.44, 30.97], [-9.15, 2.22, 29.76], [-7.83, 1.41, 29.73], [-9.13, 2.81, 43.18], [-7.83, 0.76, 43.18], [-9.13, -1.38, 42.26], [-7.83, -2.23, 42.26], [-7.83, 4.02, 41.04], [-9.13, 3.13, 41.04], [-9.13, -1.35, 39.78], [-7.83, -2.25, 39.78], [-7.83, 4.03, 38.53], [-9.13, 3.13, 38.53], [-9.13, -1.35, 37.27], [-7.83, -2.25, 37.27], [-7.83, 4.03, 36.02], [-9.13, 3.13, 36.02], [-9.13, -1.35, 34.76], [-7.83, -2.25, 34.76], [-7.83, 4.03, 33.5], [-9.13, 3.13, 33.5], [-9.13, -1.35, 32.24], [-7.83, -2.25, 32.26], [-7.83, 3.98, 30.99], [-9.13, 3.13, 30.98], [-9.08, -1.43, 29.79], [-7.83, -2.21, 29.89], [-9.13, -0.78, 43.18], [-7.83, 4.35, 43.18]], "largest_force_eV_per_A": 0.126}, "notes_on_the_results": {"warnings": ["Spin–orbit coupling may close or invert Ge₄As₂Te₇'s gap, so its edges may be out by a few tenths of an eV.", "Alone, the slab of C has states deep in its gap, as a face that isn't fully reconstructed does. Its bare levels, the dipole and the work may therefore be far from a real surface's, and so may the line-up where the crystals hardly bond.", "The joined cell has next to no gap in r²SCAN, so the offsets depend on how the states there are filled.", "The joined cell has rearranged, moving an atom of As in Ge₄As₂Te₇ by 1.4 Å, and another search could end elsewhere.", "The crystals have begun to react or mix, and the values include that. These atoms have lost at least half of their shortest bonds to their own crystal, and are bonded to the other: 1 As of Ge₄As₂Te₇ (from Te to C).", "The comparison with measurements had no search of the whole zone, and took every spin–orbit shift from r²SCAN, so it doesn't test how the edges of Ge₄As₂Te₇ are found here."], "why_null": "Values of bare_ionisation_energy_eV, bare_electron_affinity_eV, work_of_separation_J_per_m2 and interface_dipole_eV that aren't known to be sound are left out."}, "run_times": ["structure search with the learned potential PET-MAD and D3 (257 atoms): 979 s on 16 vCPUs (AMD EPYC).", "r²SCAN+rVV10 potentials and edges of a bulk crystal in our DFT code, 2 runs (2 to 13 atoms): 7 to 8 s each on 16 vCPUs (AMD EPYC).", "HSE06 band edges of a bulk crystal in our DFT code, 2 runs (2 to 13 atoms): 4 to 43 s each on 16 vCPUs (AMD EPYC).", "r²SCAN+rVV10 relaxation of a slab in our DFT code, 3 runs (65 to 257 atoms): 58 to 3,396 s each on 16 vCPUs (AMD EPYC, Intel Xeon).", "r²SCAN+rVV10 single point of a slab in our DFT code, 3 runs (65 to 257 atoms): 42 to 219 s each on 16 vCPUs (AMD EPYC).", "HSE06 band edges of Ge₄As₂Te₇, at listed points and over the zone, in our DFT code (13 atoms): 103 s on 16 vCPUs (AMD EPYC).", "HSE06 band edges of Ge₄As₂Te₇ over the zone, without and with spin–orbit coupling, each started from r²SCAN, in our DFT code (13 atoms): 436 s on 16 vCPUs (Intel Xeon).", "HSE06 band edges of C, at listed points and over the zone, in our DFT code (2 atoms): 6 s on 16 vCPUs (AMD EPYC)."]}